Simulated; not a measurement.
{"reaction": "ScH2Br + H2 → ScH3 + HBr", "what": "Hydrogenolysis in the gas: one H of H2 takes the place of Br on Sc, and that leaves with the other.", "about": "One reaction of two uncharged molecules in the gas. The first is a precursor for atomic layer or chemical vapour deposition, a fragment of one or the product of its earlier exchanges, and the other a co-reactant, etchant, by-product or radical that it may meet. Such reactions run where doses overlap, and are only analogues of those on a surface. The reaction was listed by rule, so the same pair may react faster in another way, and its molecules may never have been made. Each is taken as a monomer, though some, such as BH3 and many of Al's, dimerise. Formulas show which atoms are joined, and no multiple bonds.", "method": {"program": "PySCF 2.15.1, in Gaussian basis sets with density fitting. Elements beyond Kr have scalar-relativistic core potentials, and lighter ones no relativity.", "search": "The learned potential OrbMol-v2 searched each molecule's shapes, conformers and spins. It sought the path from random guesses with the bonds half made, and by drawing the free molecules together, and followed each saddle down on both sides. Isomers of one complex are taken to interconvert freely.", "structures": "The lowest few forms of each molecule and the lowest path's saddles were relaxed in ωB97X-D3(BJ), in def2-TZVP with def2-SVP on C and H. So were that path's intermediates, and the reactants' complex and the deepest one where the potential binds them by over 34 kJ/mol, in one whole spin. That functional also gave the harmonic vibrations (by finite differences), the dipoles, the Mayer bond orders and the Hirshfeld charges, whose free atoms are spherical, spin-restricted Hartree–Fock ones.", "energies": "Single points on those structures in def2-TZVPD, with no counterpoise correction. ωB97M-V is the main method, and each molecule has the spin that is lowest in it. Open shells are unrestricted, and so is a singlet saddle, pair's complex or molecule with a partly filled d shell, where ωB97X-D3(BJ) finds that lower. Those states were tested for stability only in that functional, from which the others start. The d⁰ molecules of Cr, Ru and Os were tested too, unless a doubt says otherwise, but are taken as open shells only where all four functionals prefer that by 8 kJ/mol or more, since exact exchange favours it. Other singlet molecules are restricted and untested. r²SCAN has no exact exchange, and usually puts barriers too low. Spin–orbit coupling is left out, but for the levels of free O, OH and halogen atoms, which are from separate first-order PBE0 runs in our DFT code.", "CCSD(T)": "On restricted Hartree–Fock orbitals with a frozen core, in def2-TZVPP, plus MP2's change on going to def2-QZVPP. It isn't extrapolated to a complete basis. Transition metals' outer s and p shells, and the d shells of Ga to Br and In to I, are correlated in these valence bases with no counterpoise correction, which overbinds their saddles and complexes (by up to 26 kJ/mol, or 39%, in a few tests in MP2).", "thermal_terms": "Ideal gases at 1 bar, of rigid rotors with unscaled harmonic vibrations, each in one conformer. The entropy of modes under about 100 cm⁻¹ is damped by Grimme's formula. All the methods share these terms.", "rates": "Transition-state theory from the free reactants over each saddle, with Eckart's tunnelling. That is in series with their meeting, as hard spheres 5 Å across, and with the products' parting, by detailed balance with such a meeting (or for a single product, with its falling apart at kT/h). They're forward rates, in the limit of high pressure, with any complex in a steady state. An error of 10 kJ/mol changes one eightfold at 300 °C. The shared entropies' error can be tenfold too, and isn't in the spread."}, "known_errors": ["Against measurements on small molecules, ωB97M-V missed three of our five marks. Its reaction enthalpies are off by 7 kJ/mol on average (8%) in 27 cases with no transition metal, which passed, and by 20 (24%) in 14 with one, which missed. Its 16 rates of abstraction are off threefold on average, which passed. Its 12 other rates are off twentyfold, and their changes between like cases by 106%, which missed. The worst are its only two of transition metals: Ti(NMe2)4 with NH3 is ten million times too slow, for no known reason, and Fe(CO)4 with H2, which changes spin, 20,000 times too fast. Its 20 activation energies are off by 7 kJ/mol (42%), which missed. In that order CCSD(T), which lacks that Ti case, is off by 6%, 16%, elevenfold, eightfold and 21%. Four more cases have no calculated rate. Nearly all the rates are of silanes and germanes, and none is of Mo, W, Ru, Rh or Ir, nor of an exchange between centres, a silylation, an addition to an oxo or a transfer of O.", "In 47 random cases with a rate, most of them small, a separate search from other random starts gave one over ten times higher in 1 (2%), by 300,000 times, and over ten times lower in 2.", "DFT refines only the potential's lowest saddle for a stage, unless that fails. "], "molecules": {"ScH2Br": {"spin": "singlet", "reacting_bonds": ["Sc–Br 2.44 Å, order 1.01"], "charges_e": ["Sc +0.69"], "dipole_D": 0.9, "symmetry_number": 2}, "H2": {"spin": "singlet", "reacting_bonds": ["H–H 0.76 Å, order 1.00"], "dipole_D": 0.0, "symmetry_number": 2}, "ScH3": {"spin": "singlet", "reacting_bonds": ["Sc–H 1.82 Å, order 0.96"], "charges_e": ["Sc +0.73"], "dipole_D": 0.05, "symmetry_number": 6}, "HBr": {"spin": "singlet", "reacting_bonds": ["H–Br 1.42 Å, order 0.99"], "dipole_D": 0.95, "symmetry_number": 1}}, "reaction_enthalpy_at_298_K_kJ_mol": {"ωB97M-V": 215.3, "PW6B95-D3(BJ)": 223.9, "PBE0-D3(BJ)": 220.4, "r²SCAN-D4": 229.8, "CCSD(T)": 225.1, "range": "14.5 kJ/mol, 7% of their mean size", "signs": "agree"}, "of_which_zero_point_kJ_mol": -1.3, "reaction_entropy_at_298_K_J_mol_K": 9.6, "ωB97M-V_reaction_free_energy_at_1_bar_kJ_mol": {"100 °C": 211.7, "200 °C": 211.0, "300 °C": 210.5, "400 °C": 210.1}, "paths": [{"whole_spin": "singlet", "tries": 64, "path": "The lowest found. A lower one may exist.", "stages": [{"no_barrier": "On the potential the free products can fall together into the reactants' complex with no barrier. ωB97X-D3(BJ) single points at 26 places on that approach, from +0 to -261 kJ/mol over those molecules in their lowest spins, show none over 4 kJ/mol, though one between two of them wouldn't show, and that functional and basis tend to bind more than ωB97M-V does."}], "lowest_complexes_found": [{"what": "the products' complex", "enthalpy_over_the_free_reactants_at_298_K_kJ_mol": {"ωB97M-V": 175.7, "PW6B95-D3(BJ)": 183.4, "PBE0-D3(BJ)": 178.0, "r²SCAN-D4": 185.4, "range": "9.7 kJ/mol, 5% of their mean size", "signs": "agree"}, "entropy_at_298_K_J_mol_K": -84.0, "parting": ["Sc–Br 2.79 Å, order 0.30", "H–H 3.79 Å, order 0.00"], "forming": ["Sc–H 1.83 Å, order 0.95", "H–Br 1.43 Å, order 0.96"], "charge_on_the_first_reactants_atoms_e": 0.11}]}], "rates": {"no_saddle": "The methods enter only by the reaction's free energy, so their agreement says nothing of the rate's error.", "°C": [100, 200, 300, 400], "log10_rate_constant_cm3_per_molecule_and_s": {"ωB97M-V": [-39.0, -32.6, -28.5, -25.6], "PW6B95-D3(BJ)": [-40.2, -33.6, -29.3, -26.2], "PBE0-D3(BJ)": [-39.8, -33.2, -29.0, -26.0], "r²SCAN-D4": [-41.1, -34.3, -29.8, -26.7], "CCSD(T)": [-40.4, -33.7, -29.4, -26.3], "range": [2.1, 1.7, 1.3, 1.1]}, "ωB97M-V_log10_chance_per_collision": [-30.2, -23.9, -19.8, -16.9], "ωB97M-V_limited_at_300_°C_by": "the products' parting, so this is only a ceiling, and the need to line up can make the real rate far lower"}, "run_times": ["search over shapes, conformers and spins, with the learned potential OrbMol-v2, 4 runs (2 to 4 atoms): 12 to 15 s each on 4 vCPUs (AMD EPYC, Intel Xeon).", "ωB97X-D3(BJ) relaxations and vibrations, and single points in four functionals, in PySCF, 4 runs (2 to 4 atoms): 8 to 42 s each on 4 vCPUs (AMD EPYC).", "search for a reaction's path, with the learned potential OrbMol-v2 (6 atoms): 137 s on 16 vCPUs (AMD EPYC).", "ωB97X-D3(BJ) single points along a path, in PySCF (6 atoms): 149 s on 4 vCPUs (AMD EPYC).", "ωB97X-D3(BJ) relaxation of a complex, its vibrations, and single points in four functionals, in PySCF (6 atoms): 169 s on 4 vCPUs (AMD EPYC).", "CCSD(T) in a triple-zeta basis, and MP2 in that and a quadruple-zeta one, in PySCF, 4 runs (2 to 4 atoms): 4 to 62 s each on 4 vCPUs (AMD EPYC)."]}